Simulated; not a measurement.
{"formula": "BaNiAl9", "space_group": "P6_3/mmc", "property": "plasma frequency and Fermi velocity", "method": {"name": "r²SCAN", "program": "The DFT code and BoltzTraP2 26.3.1", "known_error": "In our tests on 28 metals, its plasma frequencies missed the measured ones by 13% in the median and were mostly too high, most of all in the magnets Fe and FeSn, at 1.7 and 2.6 times the measured."}, "notes": ["BoltzTraP2 interpolated the bands from 297 irreducible k-points. The sums over the Fermi surface are at 300 K, without spin–orbit coupling. The plasma frequency is Drude's, unscreened. All electrons are taken to have one mean free path λ, which isn't calculated. Correlations that make electrons heavier are left out."], "values": {"plasma_frequency_eV": 4.35, "rms_fermi_velocity_1e5_m_per_s": 6.45, "resistivity_times_mean_free_path_1e-16_ohm_m2": 17.8, "lowest_plasma_frequency_eV": 4.24, "highest_plasma_frequency_eV": 4.55, "resistivity_times_mean_free_path_along_best_axis_1e-16_ohm_m2": 16.7, "resistivity_times_mean_free_path_along_worst_axis_1e-16_ohm_m2": 18.4}, "structure": {"cell": {"a": 7.616, "c": 8.088}, "sites": [["Ba", "2b", 0, 0, 0.25], ["Ni", "2c", "1/3", "2/3", 0.25], ["Al", "6h", 0.5206, 0.0412, 0.25], ["Al", "12k", 0.2123, 0.4246, 0.0125]], "relaxed_in": "r²SCAN", "starting_structure": "a guess, made by putting other elements into another crystal's structure, and relaxing or resizing it with learned potentials"}, "ground_state": {"method": "r²SCAN", "program": "dft", "energy_above_hull_meV_per_atom": 16, "magnetic_order": "none"}, "notes_on_the_results": {"notes": ["The plasma frequency is 4.24 eV in the ab plane and 4.55 along c, with a root mean square of 4.35. On their own k-mesh, these sums have 0.32 states per eV and atom at the Fermi level.", "The resistivity times λ is 18.4 × 10⁻¹⁶ Ω m² in the ab plane and 16.7 along c, with a harmonic mean of 17.8."]}, "run_times": {"this_property": ["r²SCAN single point with band energies, 7 runs (22 atoms, 5×5×5 k-mesh): from 7 s (bands at 28 k-points) to 27 s (bands at 320 k-points) on 16 vCPUs (AMD EPYC), summing to 2.0 min.", "BoltzTraP2, band interpolation and Boltzmann transport, 4 runs (22 atoms, 12 bands): from 6 s (28 irreducible k-points) to 10 s (297 irreducible k-points) on 4 vCPUs (AMD EPYC), summing to 33 s.", "Together these used 35 vCPU-minutes."]}}